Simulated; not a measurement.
{"material": "R-3c Ga₂O₃(0001) on Fm-3m Mg₂Si(111)", "family": "junctions of semiconductors and insulators", "design": {"substrate": "Mg2Si", "film": "Ga2O3 R-3c", "fit": 1}, "method": "One abrupt interface between two stoichiometric slabs in vacuum, at 0 K, with the film strained to the substrate. Indices are on the axes of each space group's standard setting. Each crystal was relaxed beforehand in r²SCAN+rVV10 in VASP. The learned potential PET-MAD ranked its faces and endings, and with D3 chose the arrangement, and but for magnetic metals and some other magnets set the film's thinning and inner displacements and each slab's far face, which DFT holds as they are. r²SCAN+rVV10 in our DFT code (PAW, 480 eV, dipole correction) relaxed up to 6 Å on each side of the interface, and the same atoms of each slab alone, for up to three pairs of endings. The values are those of the pair with the highest work of separation less the cost of its two cuts, which is the potential's less what the bare slabs gain in DFT. Band edges are those of the unstrained bulk crystals in HSE06, plus any spin–orbit shift from r²SCAN in VASP, lined up by the atoms' potentials in each slab's middle, and followed to the interface along any field there.", "check_against_measurements": {"summary": "The valence offsets were compared with published measurements on 103 pairs, whatever face was measured, and the conduction offsets on 40, many of them derived from measured gaps. They were 0.91 and 0.93 eV off (root mean square). Half of the valence offsets were within 0.38 eV, but 19 missed by over 1 eV, and the worst by 3.9 eV. Sorted afterwards, those with a face that is said to be made neutral by a partly filled plane, or with a warning of a field, did no better than predicting no change, and those with a gap of over 6 eV were about 1.2 eV off. The work and the dipole are unchecked. About a fifth of the library was added after this comparison: most of its magnets, ordered alloys and semimetals, every crystal of over 24 atoms, and those with Pr, Nd or a noble gas.", "properties": {"valence offset": {"bar": "missed, with a mean error in a change of 0.92 eV, against a bar of 0.35 and 1.76 for predicting no change", "least_change_taken_as_resolved": "0.95 eV"}, "conduction offset": {"bar": "missed, with a mean error in a change of 0.70 eV, against a bar of 0.35 and 1.42 for predicting no change", "least_change_taken_as_resolved": "0.95 eV"}}}, "known_limit": "Our DFT code often warns that a k-mesh, which is shifted off Γ, lacks the crystal's symmetry. For 107 bulk crystals with that warning, the HSE06 gaps were within 0.1 eV of VASP's. Its effect on the slabs is untested.", "warnings": ["Nothing tests how far the two crystals would react in time, or whether this interface could be grown. Other faces, endings or oxygen contents can give very different values."], "caution": "Some of these results are doubtful; see the notes after them.", "substrate": {"formula": "Mg2Si", "space_group": "Fm-3m", "lattice_lengths_A": [6.322, 6.322, 6.322], "face": "(111)", "cells_in_the_ending": 1, "outer_planes_before_relaxing": "Mg, Si at 0.9 Å, Mg at 1.8 Å", "on_the_relaxed_bare_face": "each element's outermost atom lies at a depth of 0.0 Å for Mg and 0.7 Å for Si", "hse06_gap_eV": 0.54, "r2scan_rvv10_gap_without_spin_orbit_coupling_eV": 0.4, "spin_orbit_coupling_included": false, "bare_ionisation_energy_eV": 3.44, "bare_electron_affinity_eV": 2.9}, "film": {"formula": "Ga2O3", "space_group": "R-3c", "lattice_lengths_A": [4.985, 4.985, 13.421], "face": "(0001)", "cells_in_the_ending": 1, "outer_planes_before_relaxing": "Ga, O₃ at 0.8 Å, Ga at 1.6 Å, Ga at 2.2 Å", "on_the_relaxed_bare_face": "each element's outermost atom lies at a depth of 0.0 Å for Ga and 0.0 Å for O", "note": "The lattice lengths are the unstrained crystal's, and the bare levels the strained film's.", "hse06_gap_eV": 4.63, "r2scan_rvv10_gap_without_spin_orbit_coupling_eV": 3.53, "spin_orbit_coupling_included": true, "bare_ionisation_energy_eV": 8.26, "bare_electron_affinity_eV": 3.62}, "fit": "3 cells of Ga₂O₃(0001) on 4 of Mg₂Si(111), with [01-10] along [10-1], in 69.2 Å² and 204 atoms; the film is strained by +3.5% and +3.5% in the plane and −2.3% along its normal", "values": {"valence_offset_eV": -4.11, "conduction_offset_eV": -0.02, "work_of_separation_J_per_m2": 1.76, "shortest_distance_across_A": 1.98, "interface_dipole_eV": 0.7, "alignment": "between types I and II, as the two conduction edges are nearly level"}, "standard_errors": {}, "definitions": {"valence_offset_eV": "The film's valence edge less the substrate's.", "conduction_offset_eV": "The film's conduction edge less the substrate's.", "work_of_separation_J_per_m2": "The energy to part the interface into two relaxed slabs, with the film still strained.", "shortest_distance_across_A": "The shortest distance between an atom of the substrate and one of the film.", "interface_dipole_eV": "How far joining raises the film's levels against the substrate's, from where a common vacuum level puts them."}, "search": ["the learned potential PET-MAD, with D3's dispersion, relaxed 32 placings, and has a work of separation of 1.97 J/m² for this one", "Mg₂Si ends, before relaxing and in one cell of its face, in Mg, Si at 0.9 Å, Mg at 1.8 Å", "Ga₂O₃ ends, before relaxing and in one cell of its face, in Ga, O₃ at 0.8 Å, Ga at 1.6 Å, Ga at 2.2 Å"], "other_endings": [], "bonding": "shortest distance across 1.98 Å (O–Mg, the film's atom first); contacts within 1.17 times their covalent radii and 0.7 Å of both atoms' shortest: O–Mg 13.0 per nm² at 1.98–2.22 Å, Ga–Si 4.3 per nm² at 2.45–2.46 Å, Ga–Mg 1.4 per nm² at 2.87 Å", "structure": {"cell_A": [[8.94, 0.0, 0.0], [-4.47, 7.743, 0.0], [0.0, 0.0, 56.0]], "symbols": "Mg Si Mg Mg Si Mg Mg Si Mg Mg Si Mg Mg Si Mg Mg Si Mg Mg Si Mg Mg Si Mg Mg Si Mg Mg Si Mg Mg Si Mg Mg Si Mg Mg Si Mg Mg Si Mg Mg Si Mg Mg Si Mg Mg Si Mg Mg Si Mg Mg Si Mg Mg Si Mg Mg Si Mg Mg Si Mg Mg Si Mg Mg Si Mg Mg Si Mg Mg Si Mg Mg Si Mg Mg Si Mg Ga O O O Ga Ga O O O Ga Ga O O O Ga Ga O O O Ga Ga O O O Ga Ga O O O Ga Ga O O O Ga Ga O O O Ga Ga O O O Ga Ga O O O Ga Ga O O O Ga Ga O O O Ga Ga O O O Ga Ga O O O Ga Ga O O O Ga Ga O O O Ga Ga O O O Ga Ga O O O Ga Ga O O O Ga Ga O O O Ga Ga O O O Ga Ga O O O Ga Ga O O O Ga Ga O O O Ga", "substrate_atoms": 84, "positions_from_the_learned_potential_A": [[0.0, 2.58, 7.51], [0.0, 0.0, 8.19], [2.24, 1.29, 9.18], [0.0, 0.0, 10.96], [2.24, 1.29, 11.89], [-0.0, 2.58, 12.79], [2.24, 1.29, 14.61], [0.0, 2.58, 15.53], [0.0, 0.0, 16.44], [0.0, 2.58, 18.26], [0.0, 0.0, 19.18], [2.24, 1.29, 20.09], [0.0, 0.0, 21.91], [2.24, 1.29, 22.83], [0.0, 2.58, 23.74], [2.24, 1.29, 25.56], [-0.0, 2.58, 26.47], [0.09, 0.02, 27.39], [0.0, 2.57, 29.46], [-4.25, 7.71, 30.05], [3.06, 2.32, 31.77], [-2.23, 6.45, 7.51], [-2.23, 3.87, 8.19], [0.0, 5.16, 9.18], [-2.23, 3.87, 10.96], [0.0, 5.16, 11.89], [-2.24, 6.45, 12.79], [-0.0, 5.16, 14.61], [-2.24, 6.45, 15.53], [-2.24, 3.87, 16.44], [-2.24, 6.45, 18.26], [-2.24, 3.87, 19.18], [-0.0, 5.16, 20.09], [-2.24, 3.87, 21.91], [-0.0, 5.16, 22.83], [-2.24, 6.45, 23.74], [-0.0, 5.16, 25.56], [-2.22, 6.4, 26.45], [6.67, 3.78, 27.39], [-2.1, 6.42, 29.19], [6.57, 3.68, 30.05], [-1.35, 5.33, 31.8], [4.47, 2.58, 7.51], [4.47, 0.0, 8.19], [6.71, 1.29, 9.18], [4.47, 0.0, 10.96], [6.71, 1.29, 11.89], [4.47, 2.58, 12.79], [6.71, 1.29, 14.61], [4.47, 2.58, 15.53], [4.47, -0.0, 16.44], [4.47, 2.58, 18.26], [4.47, -0.0, 19.18], [6.71, 1.29, 20.09], [4.47, -0.0, 21.91], [6.71, 1.29, 22.83], [4.47, 2.58, 23.74], [6.71, 1.29, 25.56], [4.42, 2.59, 26.44], [4.47, 0.0, 27.45], [4.37, 2.48, 29.18], [4.48, 0.0, 30.16], [7.19, 0.03, 31.77], [2.24, 6.45, 7.51], [2.24, 3.87, 8.19], [4.47, 5.16, 9.18], [2.24, 3.87, 10.96], [4.47, 5.16, 11.89], [2.24, 6.45, 12.79], [4.47, 5.16, 14.61], [2.24, 6.45, 15.53], [2.24, 3.87, 16.44], [2.24, 6.45, 18.26], [2.24, 3.87, 19.18], [4.47, 5.16, 20.09], [2.24, 3.87, 21.91], [4.47, 5.16, 22.83], [2.24, 6.45, 23.74], [4.47, 5.16, 25.56], [2.26, 6.49, 26.44], [2.17, 3.94, 27.39], [2.19, 6.57, 29.17], [2.14, 4.07, 30.04], [4.46, 5.15, 31.16], [5.95, 2.56, 48.49], [4.42, 1.61, 48.43], [7.53, 1.71, 48.43], [1.42, 1.78, 48.43], [2.97, 2.56, 47.61], [-0.01, 7.72, 47.24], [2.97, 0.97, 46.26], [4.35, 3.36, 46.26], [1.59, 3.36, 46.26], [5.95, 2.56, 45.43], [2.97, 2.56, 44.85], [5.95, 4.13, 44.06], [4.59, 1.78, 44.05], [7.3, 1.78, 44.06], [-0.01, 7.72, 43.28], [5.95, 2.56, 42.65], [4.46, 3.58, 41.87], [5.81, 0.76, 41.87], [3.1, 0.76, 41.87], [2.97, 2.56, 41.09], [-0.01, 7.72, 40.46], [2.97, 4.13, 39.68], [1.61, 1.78, 39.68], [4.32, 1.78, 39.68], [5.95, 2.56, 38.9], [2.97, 2.56, 38.28], [5.94, 1.0, 37.44], [-1.65, 3.36, 37.47], [4.59, 3.34, 37.44], [-0.01, 7.73, 36.7], [5.9, 2.57, 36.09], [4.41, 1.57, 35.22], [7.55, 1.84, 35.34], [1.31, 1.73, 35.33], [2.87, 2.53, 34.6], [-0.01, 7.72, 33.8], [2.86, 0.84, 33.06], [4.43, 3.51, 32.81], [1.63, 3.23, 33.17], [6.08, 2.72, 32.29], [-2.99, 7.72, 48.49], [4.42, 6.77, 48.43], [-1.41, 6.87, 48.43], [1.42, 6.94, 48.43], [2.97, 7.72, 47.61], [4.46, 5.14, 47.24], [2.97, 6.13, 46.26], [-0.12, 0.77, 46.26], [6.06, 0.78, 46.26], [-2.99, 7.72, 45.43], [2.97, 7.72, 44.85], [1.48, 1.55, 44.06], [4.59, 6.94, 44.05], [-1.64, 6.94, 44.06], [4.46, 5.14, 43.28], [-2.99, 7.72, 42.65], [-0.01, 1.0, 41.87], [-3.13, 5.93, 41.87], [3.1, 5.92, 41.87], [2.97, 7.72, 41.09], [4.46, 5.14, 40.46], [7.44, 1.55, 39.68], [1.61, 6.94, 39.68], [4.32, 6.94, 39.68], [-2.99, 7.72, 38.9], [2.97, 7.72, 38.28], [-2.99, 6.15, 37.44], [2.84, 0.75, 37.44], [0.11, 0.74, 37.47], [4.46, 5.14, 36.75], [-2.98, 7.69, 36.08], [4.44, 6.7, 35.24], [-1.36, 6.88, 35.21], [1.39, 6.97, 35.22], [7.46, 0.09, 34.6], [4.45, 5.14, 33.95], [3.06, 5.98, 32.79], [-0.25, 0.82, 33.17], [6.01, 0.93, 33.07], [1.28, 0.03, 32.29], [1.48, 5.14, 48.49], [-0.05, 4.19, 48.43], [3.06, 4.29, 48.43], [5.89, 4.36, 48.43], [-1.5, 5.14, 47.61], [-0.01, 2.56, 47.24], [-1.5, 3.55, 46.26], [-0.12, 5.94, 46.26], [-2.88, 5.94, 46.26], [1.48, 5.14, 45.43], [-1.5, 5.14, 44.85], [1.48, 6.71, 44.06], [0.12, 4.36, 44.05], [2.83, 4.36, 44.06], [-0.01, 2.56, 43.28], [1.48, 5.14, 42.65], [-0.01, 6.16, 41.87], [1.34, 3.34, 41.87], [-1.37, 3.34, 41.87], [-1.5, 5.14, 41.09], [-0.01, 2.56, 40.46], [-1.5, 6.71, 39.68], [6.08, 4.36, 39.68], [-0.15, 4.36, 39.68], [1.48, 5.14, 38.9], [-1.5, 5.14, 38.28], [1.5, 3.58, 37.47], [2.84, 5.93, 37.44], [0.13, 5.94, 37.44], [-0.01, 2.56, 36.79], [1.51, 5.18, 36.09], [0.05, 4.12, 35.33], [3.11, 4.35, 35.24], [5.81, 4.38, 35.25], [-1.43, 5.06, 34.62], [-0.01, 2.57, 33.96], [-1.41, 3.65, 33.18], [0.05, 5.91, 33.05], [-3.06, 5.94, 32.8], [1.55, 4.95, 32.28]], "relaxed_positions_A": [[0.0, 2.58, 7.51], [0.0, 0.0, 8.19], [2.24, 1.29, 9.18], [0.0, 0.0, 10.96], [2.24, 1.29, 11.89], [0.0, 2.58, 12.79], [2.24, 1.29, 14.61], [0.0, 2.58, 15.53], [0.0, 0.0, 16.44], [0.0, 2.58, 18.26], [0.0, 0.0, 19.18], [2.24, 1.29, 20.09], [0.0, 0.0, 21.91], [2.24, 1.29, 22.83], [0.0, 2.58, 23.74], [2.24, 1.29, 25.56], [0.0, 2.58, 26.51], [0.1, 0.01, 27.38], [-0.0, 2.58, 29.43], [-4.22, 7.72, 30.09], [3.04, 2.31, 31.77], [-2.23, 6.45, 7.51], [-2.23, 3.87, 8.19], [0.0, 5.16, 9.18], [-2.23, 3.87, 10.96], [0.0, 5.16, 11.89], [-2.24, 6.45, 12.79], [0.0, 5.16, 14.61], [-2.24, 6.45, 15.53], [-2.24, 3.87, 16.44], [-2.24, 6.45, 18.26], [-2.24, 3.87, 19.18], [0.0, 5.16, 20.09], [-2.24, 3.87, 21.91], [0.0, 5.16, 22.83], [-2.24, 6.45, 23.74], [0.0, 5.16, 25.56], [-2.21, 6.39, 26.47], [6.66, 3.77, 27.39], [-2.1, 6.43, 29.18], [6.55, 3.65, 30.1], [-1.3, 5.34, 31.77], [4.47, 2.58, 7.51], [4.47, 0.0, 8.19], [6.71, 1.29, 9.18], [4.47, 0.0, 10.96], [6.71, 1.29, 11.89], [4.47, 2.58, 12.79], [6.71, 1.29, 14.61], [4.47, 2.58, 15.53], [4.47, 0.0, 16.44], [4.47, 2.58, 18.26], [4.47, 0.0, 19.18], [6.71, 1.29, 20.09], [4.47, 0.0, 21.91], [6.71, 1.29, 22.83], [4.47, 2.58, 23.74], [6.71, 1.29, 25.56], [4.4, 2.59, 26.47], [4.46, -0.01, 27.43], [4.38, 2.45, 29.19], [4.46, -0.02, 30.24], [7.18, 0.06, 31.77], [2.24, 6.45, 7.51], [2.24, 3.87, 8.19], [4.47, 5.16, 9.18], [2.24, 3.87, 10.96], [4.47, 5.16, 11.89], [2.24, 6.45, 12.79], [4.47, 5.16, 14.61], [2.24, 6.45, 15.53], [2.24, 3.87, 16.44], [2.24, 6.45, 18.26], [2.24, 3.87, 19.18], [4.47, 5.16, 20.09], [2.24, 3.87, 21.91], [4.47, 5.16, 22.83], [2.24, 6.45, 23.74], [4.47, 5.16, 25.56], [2.27, 6.5, 26.47], [2.17, 3.95, 27.38], [2.16, 6.58, 29.18], [2.12, 4.1, 30.09], [4.46, 5.16, 31.08], [5.96, 2.57, 48.47], [4.43, 1.62, 48.41], [7.54, 1.72, 48.41], [1.43, 1.78, 48.41], [2.98, 2.57, 47.6], [-0.0, 7.73, 47.23], [2.97, 0.98, 46.25], [4.36, 3.36, 46.25], [1.6, 3.37, 46.25], [5.95, 2.57, 45.41], [2.97, 2.57, 44.83], [5.95, 4.13, 44.04], [4.6, 1.79, 44.04], [7.31, 1.79, 44.04], [-0.01, 7.73, 43.26], [5.95, 2.57, 42.64], [4.46, 3.58, 41.85], [5.82, 0.77, 41.86], [3.11, 0.77, 41.85], [2.97, 2.57, 41.07], [-0.01, 7.73, 40.45], [2.97, 4.13, 39.67], [1.62, 1.79, 39.67], [4.33, 1.79, 39.67], [5.95, 2.57, 38.89], [2.97, 2.57, 38.26], [5.94, 1.01, 37.48], [-1.64, 3.36, 37.5], [4.6, 3.35, 37.48], [-0.01, 7.73, 36.69], [5.92, 2.58, 36.07], [4.42, 1.57, 35.28], [7.56, 1.83, 35.37], [1.32, 1.75, 35.37], [2.9, 2.53, 34.56], [-0.01, 7.73, 33.81], [2.88, 0.89, 33.14], [4.39, 3.46, 32.93], [1.63, 3.24, 33.2], [6.07, 2.73, 32.33], [-2.98, 7.73, 48.47], [4.43, 6.78, 48.41], [-1.4, 6.88, 48.41], [1.43, 6.94, 48.41], [2.98, 7.73, 47.6], [4.47, 5.15, 47.23], [2.97, 6.14, 46.25], [-0.11, 0.78, 46.25], [6.07, 0.78, 46.25], [-2.99, 7.73, 45.41], [2.97, 7.73, 44.83], [1.48, 1.55, 44.04], [4.6, 6.95, 44.04], [-1.63, 6.95, 44.04], [4.46, 5.15, 43.26], [-2.99, 7.73, 42.64], [-0.01, 1.0, 41.85], [-3.12, 5.93, 41.86], [3.11, 5.93, 41.85], [2.97, 7.73, 41.07], [4.46, 5.15, 40.45], [7.44, 1.55, 39.67], [1.62, 6.95, 39.67], [4.33, 6.95, 39.67], [-2.99, 7.73, 38.89], [2.97, 7.73, 38.26], [-2.99, 6.17, 37.48], [2.84, 0.76, 37.48], [0.12, 0.76, 37.5], [4.46, 5.15, 36.73], [-2.98, 7.7, 36.07], [4.44, 6.71, 35.28], [-1.36, 6.9, 35.27], [1.39, 6.97, 35.27], [7.45, 0.08, 34.56], [4.46, 5.15, 33.95], [3.05, 6.05, 32.91], [-0.25, 0.82, 33.2], [6.03, 0.91, 33.14], [1.29, 0.01, 32.32], [1.49, 5.15, 48.47], [-0.04, 4.2, 48.41], [3.07, 4.3, 48.41], [5.9, 4.36, 48.41], [-1.49, 5.15, 47.6], [-0.0, 2.57, 47.23], [-1.5, 3.56, 46.25], [-0.11, 5.94, 46.25], [-2.87, 5.95, 46.25], [1.48, 5.15, 45.41], [-1.5, 5.15, 44.83], [1.48, 6.71, 44.04], [0.13, 4.37, 44.04], [2.84, 4.37, 44.04], [-0.01, 2.57, 43.26], [1.48, 5.15, 42.64], [-0.01, 6.16, 41.85], [1.35, 3.35, 41.86], [-1.36, 3.35, 41.85], [-1.5, 5.15, 41.07], [-0.01, 2.57, 40.45], [-1.5, 6.71, 39.67], [6.09, 4.37, 39.67], [-0.14, 4.37, 39.67], [1.48, 5.15, 38.89], [-1.5, 5.15, 38.26], [1.5, 3.59, 37.5], [2.84, 5.93, 37.48], [0.14, 5.94, 37.48], [-0.01, 2.57, 36.77], [1.51, 5.17, 36.07], [0.04, 4.13, 35.37], [3.12, 4.35, 35.28], [5.82, 4.39, 35.29], [-1.42, 5.1, 34.57], [-0.01, 2.57, 33.96], [-1.41, 3.65, 33.21], [0.0, 5.91, 33.14], [-2.99, 5.93, 32.91], [1.56, 4.97, 32.31]], "largest_force_eV_per_A": 0.017}, "notes_on_the_results": {"warnings": ["The slab of Ga₂O₃ carries a field, by which its levels are put 0.22 eV lower at the interface than in its middle. The values are less sure for that.", "The joined cell has next to no gap in r²SCAN, so the offsets depend on how the states there are filled.", "The joined cell has rearranged, moving an atom of Mg in Mg₂Si by 1.5 Å, and another search could end elsewhere."]}, "run_times": ["structure search with the learned potential PET-MAD and D3 (204 atoms): 646 s on 16 vCPUs (AMD EPYC).", "r²SCAN+rVV10 potentials and edges of a bulk crystal in our DFT code, 2 runs (3 to 10 atoms): 5 s each on 16 vCPUs (AMD EPYC).", "HSE06 band edges of a bulk crystal in our DFT code, 2 runs (3 to 10 atoms): 7 s each on 16 vCPUs (AMD EPYC).", "r²SCAN+rVV10 relaxation of a slab in our DFT code, 3 runs (84 to 204 atoms): 35 to 1,818 s each on 16 vCPUs (AMD EPYC, Intel Xeon).", "r²SCAN+rVV10 single point of a slab in our DFT code, 3 runs (84 to 204 atoms): 53 to 1,210 s each on 16 vCPUs (AMD EPYC, Intel Xeon)."]}